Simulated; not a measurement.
{"property": "local vibrational modes of a defect", "host": "fluorite CaF₂", "formula": "CaF2", "defect": "O on a site of F paired with O on a site of F", "symbol": "O_F–O_F", "charge": "+1", "space_group_of_the_host": "Fm-3m", "series": ["Local modes of O on a site of F paired with another defect, in fluorite CaF₂", "Local modes of O_F–O_F in fluorite CaF₂, by charge", "Local modes of O_F–O_F(+1) across hosts"], "method": "Every value is calculated by DFT, and not measured, in the plane-wave PAW program VASP 6.6.1, and is in the meta-GGA r²SCAN unless it's under another method's name. The cell has 72 sites, on the lattice of r²SCAN in our DFT code, with one mean-value k-point, a cutoff of 500 eV and the PAW files Ca_sv_GW, F_GW_new and O_GW_new. Its charge has a uniform background, and its forces no correction for that. Each run began with a rough one in PBEsol, from neutral atoms, whose mismatch in charge can set off a BRMIX warning there. The form and spin that it starts from were the lowest at this charge in HSE06, in a search of many sites, shapes and spins in our DFT code, on an earlier build, in which this charge is stable for some Fermi levels. That leaves out states whose carrier spreads into the host's bands. Such a search misses a lower form in about 4% of cases. r²SCAN relaxed that start, and moved each light atom (O#2 and O#1) by ±0.02 Å along three axes. The other force constants began as the perfect supercell's in r²SCAN, with guessed springs for new bonds. Those that a local mode needs were then calculated, by further moves along it, until at least 95% of it lay along calculated moves. That analysis is by our own code. To compare methods, the screened hybrid HSE06 and the GGAs PBEsol and RPBE were each set to relax the defect in that cell, and to move it there along the highest of those modes, up to three (only the highest of a degenerate set), allowing for a small change in their shape. All keep that one lattice. Each method's own would change its values. There is no dispersion term, spin–orbit coupling, temperature or zero-point expansion of the lattice.", "lab_check": "For modes of heavier atoms, r²SCAN passed a check against 45 measured lines in semiconductors, with none in an oxide. It found no mode for one. Its harmonic values of the rest were 2.0% off on average and 9% at worst, and its changes between defects in one host were 8% off, with the right sign in 269 of the 270 that were over 3%. HSE06 was about 2% off, and PBEsol and RPBE 3 to 4% too low. Over both H and heavier atoms, 45 isotope shifts were 4.6% off. Most of the measured lines were read in abstracts, reviews and tables, and no mode in a gap of the host's bands was among them.", "known_error": "In 95 defects in oxides, nitrides and other crystals with wide gaps, a cell of about twice this size changed local modes by 0.5% on average and 2.6% at most, but for one that relaxed otherwise. A 2×2×2 k-mesh changed those of about 120 defects by 0.2% on average and 3% at most. Harder PAW files at 950 eV changed 115 defects' modes by 0.5% on average and 7% at most. Moving every atom changed three defects' by at most 0.2%. A mode near a band's edge can count as local in one cell and not in another, and one can be missed if it's weakly localised, above all in a gap, or if it lies mostly on a displaced neighbour. Under 1,000 cm⁻¹ HSE06's values, which come from its forces, are now and then rough. ", "definitions": "A local mode here lies outside the perfect crystal's phonon bands (over 1% above their top, or in a gap and 2.5% clear of them), and has at least 30% of its kinetic energy on the light atoms and their neighbours. The defect's other atoms may have modes of their own, which are given apart, and only where they were calculated and lie over 2% above the bands. The point group is that of the atoms within about 3 Å of the defect, to 0.05 Å. Modes that it makes degenerate are given as one, at their mean, since the cell's shape and its k-points can split them, and can lower the point group too. Wavenumbers are harmonic unless they're called anharmonic, and are for each element's commonest isotope. Whether a mode shows in infrared absorption or Raman scattering isn't calculated. A light atom's force constants and own wavenumbers are with every other atom held, along its three principal axes, and aren't lines of a spectrum. Its quartiles are those of the wavenumbers among which its kinetic energy along that axis is shared once all atoms move. Inside the host's bands these are rough, since they rest mostly on the perfect crystal's force constants, and are no sharp lines. A small v is a vacancy.", "structure_in_r²SCAN": {"shape": "One O lies 0.69 Å from a 4-fold site of F, with 1 O at 1.34 Å, 4 Ca at 2.31 to 2.90 Å and 4 F at 2.78 Å. One O lies 0.69 Å from a 4-fold site of F, with 1 O at 1.34 Å, 4 Ca at 2.31 to 2.90 Å and 4 F at 2.78 Å. Those two atoms are 1.34 Å apart.", "point_group": "D2h", "atoms_Å": {"O#1": "0.000 0.000 0.000", "O#2": "0.001 -0.001 -1.341", "Ca#3": "1.567 1.566 -0.671", "Ca#4": "-1.566 -1.567 -0.670", "F#5": "-0.027 -2.687 0.696", "F#6": "0.027 2.686 -2.037", "F#7": "-2.682 -0.039 0.721", "F#8": "2.683 0.038 -2.062", "F#9": "2.691 0.030 0.695", "F#10": "-2.691 -0.031 -2.036", "F#11": "-0.042 -2.688 -2.060", "F#12": "0.042 2.687 0.719", "Ca#13": "1.428 -1.429 -3.406", "Ca#14": "-1.427 1.428 2.065", "Ca#15": "1.441 -1.441 2.057", "Ca#16": "-1.441 1.439 -3.398"}, "largest_force_left_eV/Å": 0.002}, "electrons_in_r²SCAN": {"net_spin_μB": 1, "moments_in_the_atoms'_spheres_μB": {"O#1": 0.43, "O#2": 0.43}, "least_gap_within_one_spin_at_the_k_point_eV": 1.51, "energies_of_other_net_spins_above_it_unrelaxed_eV": {"3 μB": 5.23}}, "top_of_the_host's_phonon_bands_in_r²SCAN": "440 cm⁻¹, from the force constants of a perfect cell of 120 sites. Those lack the long-range field of the longest longitudinal optical waves, which may lie higher, or in a gap. Without that field a gap among the optical bands can also close, and a mode in it then isn't listed.", "local_modes": [{"r²SCAN_wavenumber_cm⁻¹": 1184, "degeneracy": 1, "lies": "169% above the host's phonon bands", "motion": "It mainly stretches O#1–O#2.", "shares_of_its_kinetic_energy": {"O#1": 0.5, "O#2": 0.5}, "moves_for_a_longest_of_1": {"O#1": "0.00 0.00 1.00", "O#2": "0.00 0.00 -1.00"}, "changes_of_bonds_with_those_moves": {"O#1–O#2": 2.0, "O#2–Ca#3": 0.29, "O#2–Ca#4": 0.29, "O#2–F#6": -0.25, "O#2–F#8": -0.26, "O#2–F#10": -0.25, "O#2–F#11": -0.26, "O#2–Ca#13": -0.72, "O#2–Ca#16": -0.71, "O#1–Ca#3": 0.29, "O#1–Ca#4": 0.29, "O#1–F#5": -0.25, "O#1–F#7": -0.26, "O#1–F#9": -0.25, "O#1–F#12": -0.26, "O#1–Ca#14": -0.72, "O#1–Ca#15": -0.71}, "direction_of_O#2's_move": "0° from a ⟨100⟩ direction", "isotopes_in_r²SCAN": [{"change": "¹⁸O in place of ¹⁶O at O#2 and O#1", "wavenumber_cm⁻¹": 1116, "shift_cm⁻¹": -67.9}], "by_method_cm⁻¹": {"r²SCAN": 1184, "HSE06": 1282, "PBEsol": 1177, "RPBE": 1141}, "methods'_range_as_%_of_their_mean": 11.8}, {"r²SCAN_wavenumber_cm⁻¹": 457, "degeneracy": 1, "lies": "4% above the host's phonon bands, but so near them that the longest longitudinal optical waves, which the cell lacks, may reach it", "shares_of_its_kinetic_energy": {"O#2": 0.25, "O#1": 0.25, "Ca#3": 0.14, "Ca#4": 0.14}, "moves_for_a_longest_of_1": {"O#1": "-0.71 -0.70 0.00", "O#2": "-0.71 -0.71 0.00", "Ca#3": "0.33 0.34 0.00", "Ca#4": "0.33 0.33 0.00", "F#5": "-0.13 0.05 -0.08", "F#6": "-0.14 0.05 -0.08", "F#7": "0.06 -0.13 -0.10", "F#8": "0.06 -0.13 -0.10", "F#9": "0.05 -0.13 0.08", "F#10": "0.06 -0.13 0.08", "F#11": "-0.13 0.06 0.09", "F#12": "-0.13 0.06 0.09", "Ca#15": "0.05 0.05 0.00", "Ca#16": "0.05 0.05 0.00"}, "changes_of_bonds_with_those_moves": {"O#2–Ca#3": 1.41, "O#2–Ca#4": -1.41, "O#2–F#6": 0.76, "O#2–F#8": 0.78, "O#2–F#10": -0.77, "O#2–F#11": -0.77, "O#1–Ca#3": 1.41, "O#1–Ca#4": -1.4, "O#1–F#5": -0.76, "O#1–F#7": -0.78, "O#1–F#9": 0.76, "O#1–F#12": 0.77}, "direction_of_O#2's_move": "0° from a ⟨110⟩ direction", "isotopes_in_r²SCAN": [{"change": "¹⁸O in place of ¹⁶O at O#2 and O#1", "wavenumber_cm⁻¹": 445, "shift_cm⁻¹": -11.9}], "by_method_cm⁻¹": {"r²SCAN": 457, "HSE06": 456, "PBEsol": 441, "RPBE": 454}, "methods'_range_as_%_of_their_mean": 3.4}], "light_atoms_in_r²SCAN": [{"atom": "O#2", "neighbours_Å": {"O#1": 1.341, "Ca#3": 2.314, "Ca#4": 2.315, "F#6": 2.776, "F#8": 2.778, "F#10": 2.78, "F#11": 2.781, "Ca#13": 2.888, "Ca#16": 2.896}, "principal_axes": [{"axis": "0.00 0.00 1.00", "force_constant_eV/Å²": 41.6, "own_wavenumber_cm⁻¹": 841, "quartiles_cm⁻¹": [70, 430, 1180]}, {"axis": "0.71 0.71 0.00", "force_constant_eV/Å²": 8.55, "own_wavenumber_cm⁻¹": 381, "quartiles_cm⁻¹": [390, 390, 430]}, {"axis": "-0.71 0.71 0.00", "force_constant_eV/Å²": 2.34, "own_wavenumber_cm⁻¹": 200, "quartiles_cm⁻¹": [130, 170, 230]}]}, {"atom": "O#1", "neighbours_Å": {"O#2": 1.341, "Ca#3": 2.314, "Ca#4": 2.315, "F#5": 2.776, "F#7": 2.778, "F#9": 2.78, "F#12": 2.781, "Ca#14": 2.888, "Ca#15": 2.895}, "principal_axes": [{"axis": "0.00 0.00 1.00", "force_constant_eV/Å²": 41.6, "own_wavenumber_cm⁻¹": 841, "quartiles_cm⁻¹": [70, 1180, 1180]}, {"axis": "0.71 0.71 0.00", "force_constant_eV/Å²": 8.54, "own_wavenumber_cm⁻¹": 381, "quartiles_cm⁻¹": [390, 390, 430]}, {"axis": "-0.71 0.71 0.00", "force_constant_eV/Å²": 2.35, "own_wavenumber_cm⁻¹": 200, "quartiles_cm⁻¹": [130, 170, 240]}]}], "bonds_by_method_Å": {"O#1–O#2": {"r²SCAN": 1.341, "HSE06": 1.317, "PBEsol": 1.34, "RPBE": 1.354}}, "host_crystal": {"primitive_cell_Å": ["2.7193 -2.7193 0.0000", "-2.7193 0.0000 -2.7193", "2.7193 2.7193 0.0000"], "supercell_matrices": {"72 sites": [[-2, -3, 0], [-2, -3, -3], [2, -1, 1]]}}, "run_times": ["r²SCAN relaxation, force constants and local modes, in VASP, in the small cell (72 atoms): 3,717 s on 16 vCPUs (AMD EPYC).", "HSE06 relaxation and displacements, in VASP, in the small cell (72 atoms): 4,474 s on 32 vCPUs (AMD EPYC).", "PBEsol relaxation and displacements, in VASP, in the small cell (72 atoms): 1,162 s on 16 vCPUs (AMD EPYC).", "RPBE relaxation and displacements, in VASP, in the small cell (72 atoms): 878 s on 16 vCPUs (AMD EPYC).", "r²SCAN single point at another spin, in VASP, in the small cell (72 atoms): 1,393 s on 16 vCPUs (AMD EPYC)."]}